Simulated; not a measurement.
{"series": "Wet etching by HF₂⁻, with 3 further water molecules: A bond across the dimer of a nine-atom cage cut from Si(100) and capped with H", "what_changes": "the centre's groups", "about": "These values are gathered from the members' own records, and the series may have further members that aren't given here. A pair of members is compared in the methods that have both. The methods disagree on it if two put it in opposite orders, each by more than any stated margin, and it's otherwise too close to tell if one is within that margin. Signs are counted likewise. A percentage is null where the mean size is within the margin. Agreement between methods doesn't show that they're right.", "quantities": [{"quantity": "the free-energy barrier at 25 °C, in kJ/mol, as the largest rise from the separate reactants, their complex or an intermediate", "methods_and_checks": ["Each cluster is a free molecule, whose name gives the bond that breaks after a dash, or as atoms 1 and 2 of its SMILES, and one step's rate isn't a film's etch rate. The functionals' values are def2-TZVPD single points by PySCF 2.15.1, in SMD water unless another continuum is named, on B3LYP-D4's structures, which a learned potential proposed, and with B3LYP-D4's vibrations. Any CCSD(T) is Psi4 1.11's DLPNO, with MP2's correction to the basis limit and ωB97M-V's solvation. The separate reactants are the cluster alone, and the etchant with its waters, each at 1 mol/L but for water, which is pure. Every method's barrier is along the path whose top is the lowest found by ωB97M-V, though it may start from a minimum beside that path, and every method's highest free energy is on that same path, which needn't be the lowest by the other methods. These calculations missed their check against measurements. ωB97M-V's barriers are 13 kJ/mol (17%) off on average for molecules in water, and order 49 of 53 clearly different pairs rightly, but its differences are about as far off as the measured ones are large. Against films' etch rates it's 27 kJ/mol (30%) off for Si, Ge and their compounds, and 44 (54%) too low for metals' oxides. It orders only 24 of 35 clear pairs of films rightly, and wrongly makes nitride faster than silica in dilute HF, and Ge slower than Si in H₂O₂."], "members": [{"member": "SiH–Si across the dimer of a nine-atom cage cut from Si(100) and capped with H", "note": "Associative.", "ωB97M-V": 83.3, "PBE0-D3(BJ)": 90.1, "r²SCAN-D4": 82.8, "LC-ωPBE-D3(BJ)": 106.5, "ωB97M-V in C-PCM": 83.8}, {"member": "Si(OH)–Si across the dimer of a nine-atom cage cut from Si(100) and capped with H", "note": "Associative.", "ωB97M-V": 59.5, "PBE0-D3(BJ)": 62.3, "r²SCAN-D4": 48.9, "LC-ωPBE-D3(BJ)": 74.3, "ωB97M-V in C-PCM": 53.9}, {"member": "SiF–Si across the dimer of a nine-atom cage cut from Si(100) and capped with H", "note": "Associative.", "ωB97M-V": 67.9, "PBE0-D3(BJ)": 74.2, "r²SCAN-D4": 52.8, "LC-ωPBE-D3(BJ)": 86.7, "ωB97M-V in C-PCM": 60.4}], "agreement": {"margin": 4.0, "all methods": {"on_each_member's_sign": {"agree": 3, "disagree": 0}, "on_each_pair's_order": {"agree": 2, "disagree": 0, "too_close_to_tell": 1}}, "PBE0-D3(BJ) against ωB97M-V": {"on_each_member's_sign": {"agree": 3, "disagree": 0}, "on_each_pair's_order": {"agree": 3, "disagree": 0}, "mean_difference": 5.3, "mean_absolute_difference_as_percent_of_the_mean_size": 7.5, "mean_absolute_difference_in_changes_between_members_as_percent_of_their_mean_size": 16.8}, "r²SCAN-D4 against ωB97M-V": {"on_each_member's_sign": {"agree": 3, "disagree": 0}, "on_each_pair's_order": {"agree": 2, "disagree": 0, "too_close_to_tell": 1}, "mean_difference": -8.73, "mean_absolute_difference_as_percent_of_the_mean_size": 12.4, "mean_absolute_difference_in_changes_between_members_as_percent_of_their_mean_size": 61.3}, "LC-ωPBE-D3(BJ) against ωB97M-V": {"on_each_member's_sign": {"agree": 3, "disagree": 0}, "on_each_pair's_order": {"agree": 3, "disagree": 0}, "mean_difference": 18.9, "mean_absolute_difference_as_percent_of_the_mean_size": 27.0, "mean_absolute_difference_in_changes_between_members_as_percent_of_their_mean_size": 35.3}, "ωB97M-V in C-PCM against ωB97M-V": {"on_each_member's_sign": {"agree": 3, "disagree": 0}, "on_each_pair's_order": {"agree": 3, "disagree": 0}, "mean_difference": -4.2, "mean_absolute_difference_as_percent_of_the_mean_size": 6.5, "mean_absolute_difference_in_changes_between_members_as_percent_of_their_mean_size": 33.6}}}, {"quantity": "the path's highest free energy above the separate reactants at 25 °C, in kJ/mol", "methods_and_checks": ["Each cluster is a free molecule, whose name gives the bond that breaks after a dash, or as atoms 1 and 2 of its SMILES, and one step's rate isn't a film's etch rate. The functionals' values are def2-TZVPD single points by PySCF 2.15.1, in SMD water unless another continuum is named, on B3LYP-D4's structures, which a learned potential proposed, and with B3LYP-D4's vibrations. Any CCSD(T) is Psi4 1.11's DLPNO, with MP2's correction to the basis limit and ωB97M-V's solvation. The separate reactants are the cluster alone, and the etchant with its waters, each at 1 mol/L but for water, which is pure. Every method's barrier is along the path whose top is the lowest found by ωB97M-V, though it may start from a minimum beside that path, and every method's highest free energy is on that same path, which needn't be the lowest by the other methods. These calculations missed their check against measurements. ωB97M-V's barriers are 13 kJ/mol (17%) off on average for molecules in water, and order 49 of 53 clearly different pairs rightly, but its differences are about as far off as the measured ones are large. Against films' etch rates it's 27 kJ/mol (30%) off for Si, Ge and their compounds, and 44 (54%) too low for metals' oxides. It orders only 24 of 35 clear pairs of films rightly, and wrongly makes nitride faster than silica in dilute HF, and Ge slower than Si in H₂O₂."], "members": [{"member": "SiH–Si across the dimer of a nine-atom cage cut from Si(100) and capped with H", "ωB97M-V": 83.3, "PBE0-D3(BJ)": 90.1, "r²SCAN-D4": 82.8, "LC-ωPBE-D3(BJ)": 106.5, "ωB97M-V in C-PCM": 83.8}, {"member": "Si(OH)–Si across the dimer of a nine-atom cage cut from Si(100) and capped with H", "ωB97M-V": 59.5, "PBE0-D3(BJ)": 62.3, "r²SCAN-D4": 48.9, "LC-ωPBE-D3(BJ)": 74.3, "ωB97M-V in C-PCM": 53.9}, {"member": "SiF–Si across the dimer of a nine-atom cage cut from Si(100) and capped with H", "ωB97M-V": 67.9, "PBE0-D3(BJ)": 74.2, "r²SCAN-D4": 52.8, "LC-ωPBE-D3(BJ)": 86.7, "ωB97M-V in C-PCM": 60.4}], "agreement": {"margin": 4.0, "all methods": {"on_each_member's_sign": {"agree": 3, "disagree": 0}, "on_each_pair's_order": {"agree": 2, "disagree": 0, "too_close_to_tell": 1}}, "PBE0-D3(BJ) against ωB97M-V": {"on_each_member's_sign": {"agree": 3, "disagree": 0}, "on_each_pair's_order": {"agree": 3, "disagree": 0}, "mean_difference": 5.3, "mean_absolute_difference_as_percent_of_the_mean_size": 7.5, "mean_absolute_difference_in_changes_between_members_as_percent_of_their_mean_size": 16.8}, "r²SCAN-D4 against ωB97M-V": {"on_each_member's_sign": {"agree": 3, "disagree": 0}, "on_each_pair's_order": {"agree": 2, "disagree": 0, "too_close_to_tell": 1}, "mean_difference": -8.73, "mean_absolute_difference_as_percent_of_the_mean_size": 12.4, "mean_absolute_difference_in_changes_between_members_as_percent_of_their_mean_size": 61.3}, "LC-ωPBE-D3(BJ) against ωB97M-V": {"on_each_member's_sign": {"agree": 3, "disagree": 0}, "on_each_pair's_order": {"agree": 3, "disagree": 0}, "mean_difference": 18.9, "mean_absolute_difference_as_percent_of_the_mean_size": 27.0, "mean_absolute_difference_in_changes_between_members_as_percent_of_their_mean_size": 35.3}, "ωB97M-V in C-PCM against ωB97M-V": {"on_each_member's_sign": {"agree": 3, "disagree": 0}, "on_each_pair's_order": {"agree": 3, "disagree": 0}, "mean_difference": -4.2, "mean_absolute_difference_as_percent_of_the_mean_size": 6.5, "mean_absolute_difference_in_changes_between_members_as_percent_of_their_mean_size": 33.6}}}]}